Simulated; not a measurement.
{"formula": "CmRuCu", "space_group": "Imma", "property": "Bader charges", "method": {"name": "r²SCAN, with Bader's analysis of the density", "program": "our DFT code", "known_error": "In our tests on over 100 crystals, our DFT code's and VASP's mean charges of an element differed by 0.01 e in the median, and by about 0.3 e at most, in perchlorates, where our DFT code's match a calculation with all the electrons."}, "notes": ["A Bader charge is not an oxidation state: in a salt it's usually smaller, and in an alloy it also counts how the atoms share the space.", "Our own script averages the atoms' charges, and gives any maximum of the density on a bond between two like atoms of a non-metal or metalloid to those atoms.", "Electrons between the atoms, as in an electride, count as an atom's unless the density has a maximum there.", "The values leave out spin–orbit coupling.", "The remaining notes are on the crystal's structure and ground state.", "Nearly all the compounds of Cm from which the hull is built are copies of like elements' compounds, so a missing competing phase is likelier than usual.", "r²SCAN can choose the wrong magnetic order in a metal."], "structure": {"cell": {"a": 5.256, "b": 5.016, "c": 7.819}, "sites": [["Cm", "4e", 0, 0.25, 0.623], ["Ru", "4c", 0.25, 0.25, 0.25], ["Cu", "4a", 0, 0, 0]], "relaxed_in": "r²SCAN", "starting_structure": "a guess, made by putting other elements into another crystal's structure, with its cell estimated from like compounds, by learned potentials and a fit to DFT's volumes"}, "values": {"mean_charges_e": {"Cm": 1.13, "Ru": -0.79, "Cu": -0.35}, "mean_basin_volumes_Å3": {"Cm": 18.9, "Ru": 18.6, "Cu": 14.0}}, "ground_state": {"method": "r²SCAN", "program": "our DFT code", "energy_above_hull_meV_per_atom": 0, "magnetic_order": "antiferromagnetic"}, "run_times": {"this_property": ["Our DFT code, r²SCAN single point with Bader charges (12 atoms, 400 k-points, spin-polarised): 41 s on 16 vCPUs (Intel Xeon)."]}}